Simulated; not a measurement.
{"property": "segregation of a dopant, solute or vacancy to a planar fault", "host": "CdS", "host_structure": "wurtzite", "fault": "I2 stacking fault on (0 0 0 1)", "guest": "interstitial Cu, at a charge of +1", "series": ["Interstitials at the I2 stacking fault on (0 0 0 1) in wurtzite CdS"], "definition": "A segregation energy is that of the cell with the guest at a site, less that with it at the reference, 10.6 Å from the fault's middle. A negative one means that the fault binds the guest. The cell has a uniform background of opposite charge, and no free carriers. The record is for this charge alone, which needn't be the stable one. The fault is polar: in r²SCAN an electron's potential energy steps by −0.079 eV across it, as the height rises towards the cation face. So a positive guest lies 0.079 eV higher anywhere above the fault, until free carriers screen the step. Its energies are shifted to count from the crystal on the other side, with the repeated cell's own field taken out. Every method takes r²SCAN's step, so they agree more than they otherwise would.", "method": "r²SCAN, with plane waves and PAW, in a fixed periodic cell of 192 sites, in which the faults lie 27 Å apart and the guest 14.4 Å from its images. The learned potential PET-MAD, which knows no charge, relaxed 23 starts, in the empty spheres and bonds near the fault and far from it. r²SCAN relaxed every atom from 21 starts, among them the potential's lowest forms, shaken and without symmetry. The plane waves faded out smoothly about a cutoff of 450 eV, with Gaussian smearing of 0.01 eV, and energies are taken to zero width. The k-mesh was 2×2×1, shifted off Γ. The DFT code's search for lower electronic states ran on each final structure, and included magnetic ones. HSE06 and PBEsol repeated the main sites as single points on r²SCAN's structures, at 360 and 360 eV. The structures were scaled by 0.991 for PBEsol, which brings the pure host to that functional's own volume. There is no spin–orbit coupling, and no vibration or temperature. Neighbours are listed out to 3.10 Å, or to 1.22 times the nearest one's distance if that is more.", "known_errors": "No segregation energy has been checked against a measurement. Wider or longer cells moved ten guests' energies by 0.003 eV (3%) on average, and at most by 0.019. A search with about three times the starts, and harder shakes, changed one of 32 cases drawn at random by over 0.01 eV: an interstitial H, by 0.08. None of those guests had a lone pair.", "segregation_energy_on_the_lowest_site_found_in_the_fault's_own_layers_eV": {"r2SCAN": -0.006, "HSE06": -0.027, "PBEsol": -0.005}, "agreement": "A method is within 0.01 of zero, so the sign is unsure. They span 0.022, or 174% of their mean size.", "sites": [{"height_ang": -0.66, "segregation_energy_eV": {"r2SCAN": 0.018}, "r2SCAN": {"neighbours_ang": "3 S at 2.331, 3 Cd at 2.824", "bader_charge_e": 0.46, "gap_on_a_mesh_that_misses_the_band_edges_eV": 2.0}}, {"height_ang": -1.3, "segregation_energy_eV": {"r2SCAN": 0.008}, "r2SCAN": {"neighbours_ang": "1 S at 2.421, 3 S at 2.456, 3 Cd at 3.067, 3 Cd at 3.080", "bader_charge_e": 0.48, "gap_on_a_mesh_that_misses_the_band_edges_eV": 2.0}}, {"height_ang": -1.5, "segregation_energy_eV": {"r2SCAN": -0.006, "HSE06": -0.027, "PBEsol": -0.005}, "r2SCAN": {"neighbours_ang": "1 S at 2.320, 2 S at 2.326, 1 Cd at 2.802, 2 Cd at 2.815", "bader_charge_e": 0.45, "gap_on_a_mesh_that_misses_the_band_edges_eV": 2.04}}, {"height_ang": 1.89, "segregation_energy_eV": {"r2SCAN": 0.025}, "r2SCAN": {"neighbours_ang": "1 S at 2.318, 2 S at 2.329, 3 Cd at 2.811", "bader_charge_e": 0.45, "gap_on_a_mesh_that_misses_the_band_edges_eV": 2.02}}, {"height_ang": 2.72, "segregation_energy_eV": {"r2SCAN": 0.054}, "r2SCAN": {"neighbours_ang": "3 S at 2.331, 3 Cd at 2.828", "bader_charge_e": 0.46, "gap_on_a_mesh_that_misses_the_band_edges_eV": 2.0}}, {"height_ang": -3.86, "segregation_energy_eV": {"r2SCAN": 0.006}, "r2SCAN": {"neighbours_ang": "3 S at 2.311, 3 Cd at 2.786", "bader_charge_e": 0.44, "gap_on_a_mesh_that_misses_the_band_edges_eV": 2.02}}, {"height_ang": -5.04, "segregation_energy_eV": {"r2SCAN": 0.07}, "r2SCAN": {"neighbours_ang": "1 S at 2.280, 2 S at 2.322, 1 Cd at 2.632, 2 Cd at 2.732", "bader_charge_e": 0.44, "gap_on_a_mesh_that_misses_the_band_edges_eV": 2.08}}, {"height_ang": 5.12, "segregation_energy_eV": {"r2SCAN": 0.143}, "r2SCAN": {"neighbours_ang": "1 S at 2.280, 2 S at 2.324, 1 Cd at 2.632, 2 Cd at 2.732", "bader_charge_e": 0.44, "gap_on_a_mesh_that_misses_the_band_edges_eV": 2.02}}, {"height_ang": 6.29, "segregation_energy_eV": {"r2SCAN": 0.08}, "r2SCAN": {"neighbours_ang": "3 S at 2.310, 3 Cd at 2.787", "bader_charge_e": 0.44, "gap_on_a_mesh_that_misses_the_band_edges_eV": 2.0}}, {"height_ang": -10.63, "role": "the reference", "stands_at_eV": 0.0, "r2SCAN": {"neighbours_ang": "3 S at 2.310, 3 Cd at 2.786", "bader_charge_e": 0.44, "gap_on_a_mesh_that_misses_the_band_edges_eV": 2.08}}, {"height_ang": -11.8, "segregation_energy_eV": {"r2SCAN": 0.065}, "r2SCAN": {"neighbours_ang": "1 S at 2.281, 2 S at 2.322, 1 Cd at 2.632, 2 Cd at 2.732", "bader_charge_e": 0.44, "gap_on_a_mesh_that_misses_the_band_edges_eV": 2.1}}, {"height_ang": 11.88, "segregation_energy_eV": {"r2SCAN": 0.144}, "r2SCAN": {"neighbours_ang": "1 S at 2.281, 2 S at 2.322, 1 Cd at 2.632, 2 Cd at 2.732", "bader_charge_e": 0.44, "gap_on_a_mesh_that_misses_the_band_edges_eV": 2.07}}], "clean_fault_r2SCAN": {"energy_mJ_per_m2": 12.5, "expansion_along_the_normal_ang": 0.011, "volume_for_each_site_ang3": 25.41}, "perfect_crystal_r2SCAN": {"space_group": "P6_3mc (186)", "unstrained_cell_to_which_the_indices_refer": {"a_ang": 4.164, "b_ang": 4.164, "c_ang": 6.765, "alpha": 90.0, "beta": 90.0, "gamma": 120.0}, "bulk_modulus_at_fixed_shape_and_sites_GPa": 60, "unstrained_gap_eV": 1.64}, "structures_r2SCAN": {"about": "The atoms are those nearest the guest, in Å from it, with z along the fault's normal.", "cell_ang": [[12.492, -7.212, 0.0], [0.0, 14.424, 0.0], [-2.082, -1.202, 27.071]], "at_a_height_of_-1.5_ang": ["Cu 0.000 0.000 0.000", "S 0.545 0.315 -2.233", "S 0.548 -2.008 1.038", "S -1.465 1.479 1.038", "Cd -1.661 -0.959 2.044", "Cd 0.565 -2.244 -1.604", "Cd -1.661 1.611 -1.604", "S 2.624 1.515 1.067", "Cd 2.697 -0.884 1.949", "Cd 0.583 2.777 1.949", "Cd 2.689 1.552 -1.491", "S -1.570 -3.318 -2.335", "S -3.659 0.299 -2.335", "S -3.659 -2.113 1.072", "Cd -3.623 -2.092 -1.477"], "at_the_reference": ["Cu 0.000 0.000 0.000", "S 1.999 1.154 0.033", "S -2.002 1.154 0.034", "S -0.002 -2.311 0.034", "Cd -0.002 2.601 0.997", "Cd 2.252 -1.302 0.997", "Cd -2.254 -1.302 0.997", "Cd -2.087 1.203 -2.560", "Cd -0.002 -2.409 -2.561", "Cd 2.084 1.203 -2.561", "S -0.001 2.411 -3.345", "S 2.087 -1.207 -3.345", "S -2.090 -1.207 -3.345", "S -0.002 2.422 3.492", "S 2.097 -1.213 3.493", "S -2.100 -1.213 3.493"]}, "run_times": ["r²SCAN relaxation of the perfect crystal, in the DFT code (4 atoms): 13 s on 8 vCPUs (AMD EPYC).", "r²SCAN relaxation of a fault, with single points of it and of the perfect crystal, in the DFT code, 2 runs (16 to 28 atoms): 48 to 84 s each on 16 vCPUs (AMD EPYC).", "a search of a guest's sites and forms on the learned potential PET-MAD (192 atoms): 128 s on 16 vCPUs (Intel Xeon).", "r²SCAN runs of the wide cell without a guest, in the DFT code, 2 runs (192 atoms): 44 to 212 s each on 16 vCPUs (Intel Xeon).", "r²SCAN relaxation and single point of a guest at one site, in the DFT code, 21 runs (193 atoms): 715 to 3,095 s each on 16 vCPUs (AMD EPYC, Intel Xeon).", "HSE06 single points on r²SCAN's structures, in the DFT code (193 atoms): 90 s on one H100.", "PBEsol search for the perfect crystal's volume, in the DFT code (4 atoms): 5 s on 8 vCPUs (AMD EPYC).", "PBEsol single points on r²SCAN's structures, in the DFT code, 2 runs (193 atoms): 159 to 428 s each on 16 vCPUs (AMD EPYC, Intel Xeon)."]}